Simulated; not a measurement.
{"material": "F-43m ZnSe(111)A on P-3m1 SrZn₂P₂(0001)", "family": "junctions of semiconductors and insulators", "design": {"substrate": "SrZn2P2", "film": "ZnSe", "fit": 1}, "method": "One abrupt interface between two stoichiometric slabs in vacuum, at 0 K, with the film strained to the substrate. Indices are on the axes of each space group's standard setting. Each crystal was relaxed beforehand in r²SCAN+rVV10 in VASP. The learned potential PET-MAD ranked its faces and endings, and with D3 chose the arrangement, and but for magnetic metals and some other magnets set the film's thinning and inner displacements and each slab's far face, which DFT holds as they are. r²SCAN+rVV10 in our DFT code (PAW, 480 eV, dipole correction) relaxed up to 6 Å on each side of the interface, and the same atoms of each slab alone, for up to three pairs of endings. The values are those of the pair with the highest work of separation less the cost of its two cuts, which is the potential's less what the bare slabs gain in DFT. Band edges are those of the unstrained bulk crystals in HSE06, plus any spin–orbit shift from r²SCAN in VASP, lined up by the atoms' potentials in each slab's middle, and followed to the interface along any field there.", "check_against_measurements": {"summary": "The valence offsets were compared with published measurements on 103 pairs, whatever face was measured, and the conduction offsets on 40, many of them derived from measured gaps. They were 0.91 and 0.93 eV off (root mean square). Half of the valence offsets were within 0.38 eV, but 19 missed by over 1 eV, and the worst by 3.9 eV. Sorted afterwards, those with a face that is said to be made neutral by a partly filled plane, or with a warning of a field, did no better than predicting no change, and those with a gap of over 6 eV were about 1.2 eV off. The work and the dipole are unchecked. About a fifth of the library was added after this comparison: most of its magnets, ordered alloys and semimetals, every crystal of over 24 atoms, and those with Pr, Nd or a noble gas.", "properties": {"valence offset": {"bar": "missed, with a mean error in a change of 0.92 eV, against a bar of 0.35 and 1.76 for predicting no change", "least_change_taken_as_resolved": "0.95 eV"}, "conduction offset": {"bar": "missed, with a mean error in a change of 0.70 eV, against a bar of 0.35 and 1.42 for predicting no change", "least_change_taken_as_resolved": "0.95 eV"}}}, "known_limit": "Our DFT code often warns that a k-mesh, which is shifted off Γ, lacks the crystal's symmetry. For 107 bulk crystals with that warning, the HSE06 gaps were within 0.1 eV of VASP's. Its effect on the slabs is untested.", "warnings": ["Nothing tests how far the two crystals would react in time, or whether this interface could be grown. Other faces, endings or oxygen contents can give very different values."], "caution": "Some of these results are doubtful; see the notes after them.", "substrate": {"formula": "SrZn2P2", "space_group": "P-3m1", "lattice_lengths_A": [4.068, 4.068, 7.079], "face": "(0001)", "cells_in_the_ending": 1, "outer_planes_before_relaxing": "Zn, P at 0.7 Å, Sr at 2.6 Å", "on_the_relaxed_bare_face": "each element's outermost atom lies at a depth of 0.0 Å for Zn, 0.3 Å for P and 2.4 Å for Sr", "hse06_gap_eV": 1.45, "r2scan_rvv10_gap_without_spin_orbit_coupling_eV": 1.05, "spin_orbit_coupling_included": true, "bare_ionisation_energy_eV": 5.01, "bare_electron_affinity_eV": 3.57}, "film": {"formula": "ZnSe", "space_group": "F-43m", "lattice_lengths_A": [5.645, 5.645, 5.645], "face": "(111)A", "cells_in_the_ending": 4, "outer_planes_before_relaxing": "Zn₃, Se₄ at 0.8 Å", "on_the_relaxed_bare_face": "each element's outermost atom lies at a depth of 0.0 Å for Zn and 0.1 Å for Se", "note": "The lattice lengths are the unstrained crystal's, and the bare levels the strained film's.", "hse06_gap_eV": 2.34, "r2scan_rvv10_gap_without_spin_orbit_coupling_eV": 1.87, "spin_orbit_coupling_included": true, "bare_ionisation_energy_eV": 5.54, "bare_electron_affinity_eV": 3.19}, "fit": "4 cells of ZnSe(111)A on 4 of SrZn₂P₂(0001), with [01-1] along [11-20], in 57.3 Å² and 136 atoms; the film is strained by +1.9% and +1.9% in the plane and −1.1% along its normal", "values": {"valence_offset_eV": -0.67, "conduction_offset_eV": 0.22, "work_of_separation_J_per_m2": 0.92, "shortest_distance_across_A": 2.52, "interface_dipole_eV": -0.15, "alignment": "straddling (type I), with the lower conduction edge in SrZn₂P₂ and the higher valence edge in SrZn₂P₂"}, "standard_errors": {}, "definitions": {"valence_offset_eV": "The film's valence edge less the substrate's.", "conduction_offset_eV": "The film's conduction edge less the substrate's.", "work_of_separation_J_per_m2": "The energy to part the interface into two relaxed slabs, with the film still strained.", "shortest_distance_across_A": "The shortest distance between an atom of the substrate and one of the film.", "interface_dipole_eV": "How far joining raises the film's levels against the substrate's, from where a common vacuum level puts them."}, "search": ["the learned potential PET-MAD, with D3's dispersion, relaxed 32 placings of 2 pairs of endings, and has a work of separation of 1.01 J/m² for this one", "SrZn₂P₂ ends, before relaxing and in one cell of its face, in Zn, P at 0.7 Å, Sr at 2.6 Å", "ZnSe(111)A is made neutral by a partly filled outer plane, and ends, before relaxing and in 4 cells of its face, in Zn₃, Se₄ at 0.8 Å"], "other_endings": ["in the same DFT with ZnSe ending in Se, Zn₄ at 2.4 Å, which ranks 0.89 J/m² behind: valence offset −0.91 eV, conduction offset −0.01 eV, dipole +1.03 eV and work of separation 0.14 J/m², with a bare ionisation energy of 6.95 eV for ZnSe and Se–P nearest across (its joined cell's furthest atom, of Se, moved 1.24 Å; less sure, for next to no gap in the joined cell, a rearranged joined cell and a rearranged bare slab)"], "bonding": "shortest distance across 2.52 Å (Zn–P, the film's atom first); contacts within 1.17 times their covalent radii and 0.7 Å of both atoms' shortest: Zn–P 5.2 per nm² at 2.52 Å, Se–Zn 7.0 per nm² at 2.60–2.71 Å", "structure": {"cell_A": [[8.136, 0.0, 0.0], [-4.068, 7.046, 0.0], [0.0, 0.0, 64.0]], "symbols": "Zn P Sr P Zn Zn P Sr P Zn Zn P Sr P Zn Zn P Sr P Zn Zn P Sr P Zn Zn P Sr P Zn Zn P Sr P Zn Zn P Sr P Zn Zn P Sr P Zn Zn P Sr P Zn Zn P Sr P Zn Zn P Sr P Zn Zn P Sr P Zn Zn P Sr P Zn Zn P Sr P Zn Zn P Sr P Zn Zn Se Se Se Se Zn Zn Zn Zn Se Se Se Se Zn Zn Zn Zn Se Se Se Se Zn Zn Zn Zn Se Se Se Se Zn Zn Zn Zn Se Se Se Se Zn Zn Zn Zn Se Se Se Se Zn Zn Zn Zn Se Se Se Se Zn Zn Zn", "substrate_atoms": 80, "positions_from_the_learned_potential_A": [[2.03, 1.18, 7.39], [-0.0, 2.35, 7.74], [8.13, 0.0, 9.81], [2.03, 1.17, 11.74], [-0.0, 2.35, 12.4], [2.03, 1.17, 14.25], [-0.0, 2.35, 14.91], [0.0, 0.0, 16.87], [2.03, 1.17, 18.82], [-0.0, 2.35, 19.48], [2.03, 1.17, 21.33], [-0.0, 2.35, 21.99], [0.0, 0.0, 23.94], [2.03, 1.17, 25.9], [-0.0, 2.35, 26.56], [2.03, 1.17, 28.41], [0.0, 2.35, 29.07], [4.07, 7.04, 31.0], [2.03, 1.18, 33.02], [-0.09, 2.29, 33.57], [-0.0, 4.7, 7.39], [-2.04, 5.87, 7.74], [6.1, 3.52, 9.81], [-0.0, 4.7, 11.74], [-2.03, 5.87, 12.4], [-0.0, 4.7, 14.25], [-2.03, 5.87, 14.91], [-2.03, 3.52, 16.87], [-0.0, 4.7, 18.82], [-2.03, 5.87, 19.48], [-0.0, 4.7, 21.33], [-2.03, 5.87, 21.99], [-2.03, 3.52, 23.94], [-0.0, 4.7, 25.9], [-2.03, 5.87, 26.56], [-0.0, 4.7, 28.41], [-2.04, 5.87, 29.07], [-2.03, 3.52, 31.01], [0.01, 4.69, 33.02], [-2.03, 5.87, 33.5], [6.1, 1.18, 7.39], [4.06, 2.35, 7.74], [4.07, 0.0, 9.81], [6.1, 1.17, 11.74], [4.07, 2.35, 12.4], [6.1, 1.17, 14.25], [4.07, 2.35, 14.91], [4.07, 0.0, 16.87], [6.1, 1.17, 18.82], [4.07, 2.35, 19.48], [6.1, 1.17, 21.33], [4.07, 2.35, 21.99], [4.07, 0.0, 23.94], [6.1, 1.17, 25.9], [4.07, 2.35, 26.56], [6.1, 1.17, 28.41], [4.06, 2.35, 29.07], [-0.0, 7.04, 31.0], [6.1, 1.17, 32.82], [4.15, 2.3, 33.56], [4.07, 4.7, 7.39], [2.03, 5.87, 7.74], [2.03, 3.52, 9.81], [4.07, 4.7, 11.74], [2.03, 5.87, 12.4], [4.07, 4.7, 14.25], [2.03, 5.87, 14.91], [2.03, 3.52, 16.87], [4.07, 4.7, 18.82], [2.03, 5.87, 19.48], [4.07, 4.7, 21.33], [2.03, 5.87, 21.99], [2.03, 3.52, 23.94], [4.07, 4.7, 25.9], [2.03, 5.87, 26.56], [4.07, 4.7, 28.41], [2.03, 5.86, 29.07], [2.03, 3.52, 31.04], [4.06, 4.69, 33.03], [2.03, 5.97, 33.57], [-0.02, 4.68, 56.61], [4.09, 2.34, 55.83], [-1.92, 5.8, 55.53], [1.94, 5.8, 55.55], [0.02, 2.46, 55.54], [5.99, 1.24, 54.85], [0.06, 4.67, 54.23], [4.09, 4.54, 54.86], [2.18, 1.24, 54.86], [6.12, 1.16, 52.34], [0.01, 4.68, 51.95], [4.08, 4.68, 52.35], [2.05, 1.16, 52.35], [-4.06, 7.03, 51.49], [2.05, 3.51, 51.49], [-2.02, 3.51, 51.49], [0.01, 7.03, 51.49], [-4.06, 7.03, 49.04], [2.05, 3.51, 49.04], [-2.02, 3.51, 49.04], [0.01, 7.03, 49.04], [-2.02, 5.86, 48.26], [4.08, 2.33, 48.26], [0.01, 2.33, 48.26], [2.05, 5.86, 48.26], [-2.02, 5.86, 45.82], [4.08, 2.33, 45.82], [0.01, 2.33, 45.82], [2.05, 5.86, 45.82], [0.01, 4.68, 45.04], [6.11, 1.16, 45.04], [2.05, 1.16, 45.04], [4.08, 4.68, 45.04], [0.01, 4.68, 42.59], [6.11, 1.16, 42.59], [2.05, 1.16, 42.59], [4.08, 4.68, 42.59], [2.05, 3.51, 41.82], [-4.06, 7.03, 41.82], [0.01, 7.03, 41.82], [-2.02, 3.51, 41.82], [2.04, 3.51, 39.36], [4.07, 7.03, 39.37], [0.01, 7.04, 39.37], [6.11, 3.5, 39.37], [4.07, 2.34, 38.6], [-2.02, 5.86, 38.66], [2.04, 5.86, 38.6], [0.01, 2.34, 38.6], [4.2, 2.26, 36.15], [-2.01, 5.84, 36.18], [2.06, 5.96, 36.15], [-0.07, 2.27, 36.15], [0.13, 4.61, 35.54], [3.99, 4.61, 35.54], [2.07, 1.27, 35.54]], "relaxed_positions_A": [[2.03, 1.18, 7.39], [-0.0, 2.35, 7.74], [8.13, 0.0, 9.81], [2.03, 1.17, 11.74], [0.0, 2.35, 12.4], [2.03, 1.17, 14.25], [0.0, 2.35, 14.91], [0.0, 0.0, 16.87], [2.03, 1.17, 18.82], [0.0, 2.35, 19.48], [2.03, 1.17, 21.33], [0.0, 2.35, 21.99], [0.0, 0.0, 23.94], [2.03, 1.17, 25.9], [0.0, 2.35, 26.56], [2.03, 1.17, 28.41], [0.01, 2.35, 29.07], [4.07, 7.04, 31.0], [2.03, 1.18, 33.04], [-0.09, 2.29, 33.57], [-0.0, 4.7, 7.39], [-2.04, 5.87, 7.74], [6.1, 3.52, 9.81], [-0.0, 4.7, 11.74], [-2.03, 5.87, 12.4], [0.0, 4.7, 14.25], [-2.03, 5.87, 14.91], [-2.03, 3.52, 16.87], [0.0, 4.7, 18.82], [-2.03, 5.87, 19.48], [0.0, 4.7, 21.33], [-2.03, 5.87, 21.99], [-2.03, 3.52, 23.94], [0.0, 4.7, 25.9], [-2.03, 5.87, 26.56], [0.0, 4.7, 28.41], [-2.03, 5.87, 29.07], [-2.03, 3.52, 31.0], [0.01, 4.69, 33.05], [-2.03, 5.87, 33.5], [6.1, 1.18, 7.39], [4.06, 2.35, 7.74], [4.07, 0.0, 9.81], [6.1, 1.17, 11.74], [4.07, 2.35, 12.4], [6.1, 1.17, 14.25], [4.07, 2.35, 14.91], [4.07, 0.0, 16.87], [6.1, 1.17, 18.82], [4.07, 2.35, 19.48], [6.1, 1.17, 21.33], [4.07, 2.35, 21.99], [4.07, 0.0, 23.94], [6.1, 1.17, 25.9], [4.07, 2.35, 26.56], [6.1, 1.17, 28.41], [4.07, 2.35, 29.07], [0.0, 7.04, 31.0], [6.1, 1.17, 32.84], [4.16, 2.29, 33.56], [4.07, 4.7, 7.39], [2.03, 5.87, 7.74], [2.03, 3.52, 9.81], [4.07, 4.7, 11.74], [2.03, 5.87, 12.4], [4.07, 4.7, 14.25], [2.03, 5.87, 14.91], [2.03, 3.52, 16.87], [4.07, 4.7, 18.82], [2.03, 5.87, 19.48], [4.07, 4.7, 21.33], [2.03, 5.87, 21.99], [2.03, 3.52, 23.94], [4.07, 4.7, 25.9], [2.03, 5.87, 26.56], [4.07, 4.7, 28.41], [2.04, 5.86, 29.07], [2.04, 3.52, 31.04], [4.06, 4.69, 33.04], [2.04, 5.97, 33.57], [-0.03, 4.69, 56.62], [4.08, 2.35, 55.84], [-1.93, 5.81, 55.54], [1.93, 5.81, 55.56], [0.01, 2.46, 55.56], [5.98, 1.24, 54.86], [0.05, 4.68, 54.25], [4.08, 4.55, 54.88], [2.18, 1.24, 54.88], [6.11, 1.16, 52.36], [0.0, 4.69, 51.96], [4.07, 4.69, 52.36], [2.04, 1.17, 52.36], [-4.06, 7.04, 51.5], [2.04, 3.51, 51.5], [-2.03, 3.51, 51.5], [0.0, 7.04, 51.5], [-4.06, 7.04, 49.05], [2.04, 3.51, 49.05], [-2.03, 3.51, 49.05], [0.0, 7.04, 49.05], [-2.03, 5.86, 48.28], [4.07, 2.34, 48.28], [0.0, 2.34, 48.28], [2.04, 5.86, 48.28], [-2.03, 5.86, 45.83], [4.07, 2.34, 45.83], [0.0, 2.34, 45.83], [2.04, 5.86, 45.83], [0.0, 4.69, 45.05], [6.11, 1.17, 45.05], [2.04, 1.17, 45.05], [4.07, 4.69, 45.05], [0.0, 4.69, 42.61], [6.11, 1.17, 42.61], [2.04, 1.17, 42.61], [4.07, 4.69, 42.61], [2.04, 3.51, 41.83], [-4.06, 7.04, 41.83], [0.0, 7.04, 41.83], [-2.03, 3.51, 41.83], [2.04, 3.51, 39.38], [4.07, 7.04, 39.39], [0.01, 7.04, 39.39], [6.11, 3.51, 39.39], [4.07, 2.34, 38.61], [-2.03, 5.86, 38.68], [2.04, 5.86, 38.61], [0.01, 2.34, 38.61], [4.2, 2.27, 36.17], [-2.02, 5.85, 36.2], [2.05, 5.96, 36.17], [-0.08, 2.28, 36.17], [0.11, 4.62, 35.56], [3.98, 4.61, 35.56], [2.05, 1.28, 35.56]], "largest_force_eV_per_A": 0.044}, "notes_on_the_results": {"warnings": ["ZnSe's bare levels, and so the dipole, are those of its partly filled plane, and may be far from a real surface's. So may the line-up, where the crystals hardly bond."]}, "run_times": ["structure search with the learned potential PET-MAD and D3 (136 atoms): 220 s on 16 vCPUs (Intel Xeon).", "r²SCAN+rVV10 potentials and edges of a bulk crystal in our DFT code, 2 runs (2 to 5 atoms): 5 s each on 16 vCPUs (AMD EPYC, Intel Xeon).", "HSE06 band edges of a bulk crystal in our DFT code, 2 runs (2 to 5 atoms): 6 to 10 s each on 16 vCPUs (AMD EPYC, Intel Xeon).", "r²SCAN+rVV10 relaxation of a slab in our DFT code, 5 runs (56 to 136 atoms): 39 to 342 s each on 16 vCPUs (AMD EPYC, Intel Xeon).", "r²SCAN+rVV10 single point of a slab in our DFT code, 5 runs (56 to 136 atoms): 82 to 368 s each on 16 vCPUs (AMD EPYC, Intel Xeon)."]}